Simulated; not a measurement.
{"series": "Selective deposition: each precursor on a layer of MeSH [methanethiol] on bare Mo(110)", "what_changes": "the precursor", "about": "These values are gathered from the members' own records, and the series may have further members that aren't given here. A pair of members is compared in the methods that have both. The methods disagree on it if two put it in opposite orders, each by more than any stated margin, and it's otherwise too close to tell if one is within that margin. Signs are counted likewise. A percentage is null where the mean size is within the margin. Agreement between methods doesn't show that they're right.", "quantities": [{"quantity": "the whole precursor's adsorption energy on the full layer, in eV", "methods_and_checks": ["Plane-wave PAW DFT on slabs in the DFT code. Learned potentials proposed the structures, r²SCAN+rVV10 converged them, and any other method is a single point on those. Energies have no zero-point terms. Each member has the fastest of its searched reactions, by transition-state theory at 250 °C and 10 Pa, so the sort can change along the series. A product can fall back until its by-product leaves, or until a further step uses it up, which is assumed to take a second. An H atom that splits off an arriving molecule on a metal is assumed not to return. The layer is one packing in a small periodic cell, on an ideal slab, and a missing molecule repeats in every cell. A real layer has a range of gaps, and boundaries and dirt, and can spread aside to make room. A co-reactant can also change it, as by hydrolysing a silane's remaining ligands. So these numbers don't say whether a real film grows. No barrier in a layer has been checked against a measurement. Forty cases on layers were searched again, from another seed and with twice the effort. In r²SCAN+rVV10, 76 bound states moved by 0.06 eV on average (5% of the binding), and three were lower by 0.2 to 0.9 eV. 126 reactions' tops moved by 0.15 eV (13% of their mean distance from the gas's level): 12 were lower by 0.2 to 1.3 eV, and 14 higher by 0.2 to 1.0. So the fastest rate at 250 °C moved over a hundredfold on 17 of 75 faces. Both searches share their potentials and their rules for sites, and can miss the same path. These are calculated steps on ideal slabs, and no forecast of whether or where a film grows, even where the methods agree. A rule that we built on such steps called 22 of 50 published cases of selective deposition rightly (44%), where always saying “no selectivity” gets 25."], "members": [{"member": "MoO₂Cl₂ [dichlorodioxomolybdenum]", "note": "It's held by a transfer of charge, with no bond, and so this depends on its coverage.", "r²SCAN+rVV10": -1.19, "rev-vdW-DF2": -0.98, "optB88-vdW": -1.15}]}, {"quantity": "the energy of the fastest reaction's top on the full layer, from the reactants, in eV"}, {"quantity": "the whole precursor's adsorption energy on the layer with one molecule missing, in eV", "methods_and_checks": ["Plane-wave PAW DFT on slabs in the DFT code. Learned potentials proposed the structures, r²SCAN+rVV10 converged them, and any other method is a single point on those. Energies have no zero-point terms. Each member has the fastest of its searched reactions, by transition-state theory at 250 °C and 10 Pa, so the sort can change along the series. A product can fall back until its by-product leaves, or until a further step uses it up, which is assumed to take a second. An H atom that splits off an arriving molecule on a metal is assumed not to return. The layer is one packing in a small periodic cell, on an ideal slab, and a missing molecule repeats in every cell. A real layer has a range of gaps, and boundaries and dirt, and can spread aside to make room. A co-reactant can also change it, as by hydrolysing a silane's remaining ligands. So these numbers don't say whether a real film grows. No barrier in a layer has been checked against a measurement. Forty cases on layers were searched again, from another seed and with twice the effort. In r²SCAN+rVV10, 76 bound states moved by 0.06 eV on average (5% of the binding), and three were lower by 0.2 to 0.9 eV. 126 reactions' tops moved by 0.15 eV (13% of their mean distance from the gas's level): 12 were lower by 0.2 to 1.3 eV, and 14 higher by 0.2 to 1.0. So the fastest rate at 250 °C moved over a hundredfold on 17 of 75 faces. Both searches share their potentials and their rules for sites, and can miss the same path. These are calculated steps on ideal slabs, and no forecast of whether or where a film grows, even where the methods agree. A rule that we built on such steps called 22 of 50 published cases of selective deposition rightly (44%), where always saying “no selectivity” gets 25."], "members": [{"member": "MoO₂Cl₂ [dichlorodioxomolybdenum]", "r²SCAN+rVV10": -2.63, "rev-vdW-DF2": -2.13, "optB88-vdW": -2.2}]}, {"quantity": "the energy of the fastest reaction's top on the layer with one molecule missing, from the reactants, in eV"}]}